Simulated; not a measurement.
{"material": "P-3m1 GeSb₄Te₇(0001) on P-3m1 La₂O₃(01-11)", "family": "junctions of semiconductors and insulators", "design": {"substrate": "La2O3", "film": "GeSb4Te7", "fit": 1}, "method": "Our DFT code. r²SCAN+rVV10 with PAW at 480 eV and a dipole correction, on two stoichiometric slabs that meet at one interface, in vacuum. A metal's slab is about 12 Å thick, and another's about 18 to 22 Å, or less in the densest crystals. The learned potential PET-MAD, with D3, thins the strained film, relaxes each slab's far face, and searches the placings of a few stored endings. It moves a magnetic metal, and some other magnets, only as a whole, and those thin as a usual metal does. For up to three pairs of endings, DFT then relaxes up to 6 Å on each side of the interface, with the rest of the film rigid, and the same atoms of each slab alone. The values are those of the pair with the highest work of separation less the cost of its two cuts, which is the potential's less what the bare slabs gain in DFT. Band edges are the unstrained bulk crystals' in HSE06, plus spin–orbit shifts from r²SCAN in VASP where an element is as heavy as Cu (in a magnet, only with Se, Br, Te or I). They are lined up by the atoms' potentials in each slab's middle, and followed to the interface along any field there. Where a metal's carriers enter r²SCAN's own bands, they are read just behind the relaxed atoms. The crystals were relaxed once beforehand in VASP's r²SCAN+rVV10, and PET-MAD ranked their faces.", "check_against_measurements": {"summary": "The valence offsets were compared with published measurements on 103 pairs, whatever face was measured, and the conduction offsets on 40, many of them derived from measured gaps. They were 0.91 and 0.93 eV off (root mean square). Half of the valence offsets were within 0.38 eV, but 19 missed by over 1 eV, and the worst by 3.9 eV. Sorted afterwards, those with a face that is said to be made neutral by a partly filled plane, or with a warning of a field, did no better than predicting no change, and those with a gap of over 6 eV were about 1.2 eV off. The work and the dipole are unchecked. About a fifth of the library was added after this comparison: most of its magnets, ordered alloys and semimetals, every crystal of over 24 atoms, and those with Pr, Nd or a noble gas.", "properties": {"valence offset": {"bar": "missed, with a mean error in a change of 0.92 eV, against a bar of 0.35 and 1.76 for predicting no change", "least_change_taken_as_resolved": "0.95 eV"}, "conduction offset": {"bar": "missed, with a mean error in a change of 0.70 eV, against a bar of 0.35 and 1.42 for predicting no change", "least_change_taken_as_resolved": "0.95 eV"}}}, "no_result": "The electrons did not reach self-consistency.", "run_times": ["r²SCAN+rVV10 potentials and edges of a bulk crystal in our DFT code, 2 runs (5 to 12 atoms): 6 to 17 s each on 16 vCPUs (AMD EPYC).", "HSE06 band edges of a bulk crystal in our DFT code, 2 runs (5 to 12 atoms): 7 to 36 s each on 16 vCPUs (AMD EPYC).", "structure search with the learned potential PET-MAD and D3 (224 atoms): 312 s on 16 vCPUs (AMD EPYC)."]}